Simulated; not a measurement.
{"material": "P-31m Ta₂N(11-2-1) on R3m GeTe(11-20)", "family": "metals on semiconductors and insulators", "design": {"substrate": "GeTe", "film": "Ta2N", "fit": 1}, "method": "One abrupt interface between two stoichiometric slabs in vacuum, at 0 K, with the film strained to the substrate. Indices are on the axes of each space group's standard setting. Each crystal was relaxed beforehand in r²SCAN+rVV10 in VASP. The learned potential PET-MAD ranked its faces and endings, and with D3 chose the arrangement, and but for magnetic metals and some other magnets set the film's thinning and inner displacements and each slab's far face, which DFT holds as they are. r²SCAN+rVV10 in our DFT code (PAW, 480 eV, dipole correction) relaxed up to 6 Å on each side of the interface, and the same atoms of each slab alone, for up to three pairs of endings. The values are those of the pair with the highest work of separation less the cost of its two cuts, which is the potential's less what the bare slabs gain in DFT. Band edges are those of the unstrained bulk crystals in HSE06, plus any spin–orbit shift, lined up by the atoms' potentials in each slab's middle, and followed to the interface along any field there. The spin–orbit shifts of GeTe are HSE06's own, on that build. They're how far the whole zone's edges move, against the mean potential, when the coupling is turned on. A bare slab's levels follow its field only until a band edge reaches the Fermi level, but the dipole follows it all the way, as the joined cell's levels do.", "check_against_measurements": {"summary": "The barriers were compared with published measurements on 249 pairs, whatever face was measured and with a pair's two barriers related by its measured gap, and were 0.45 eV off for electrons and 0.53 for holes (root mean square), with the largest misses on wide gaps. Their differences between two substrates under one metal beat predicting none, though for electrons only narrowly without the gaps of over 5 eV, but those between two metals on one substrate didn't: they were 0.44 eV off against 0.38, though 70% of those measured at 0.2 eV or more had the right sign. The works were compared with those of 62 pairs, mostly from liquid drops on ceramics or glass and then raised by 28% (the median by which the solid metals' calculated surface energies exceed their liquids' measured surface tensions), and were 0.76 J/m² too high on average, most of all on nitrides, SiC and diamond, and their differences were worse than predicting none (1.04 against 0.54 J/m²). The dipole is unchecked. Where two metals' barriers were calculated to differ by 0.65 eV or more, the measured difference was typically a third of that, so a ranking of metals is the calculation's, and may not hold in real contacts. The 25 electron barriers that were calculated at 0.6 eV or less, with 1.5 eV or more for holes, were 0.5 eV too low on average. About a fifth of the library was added after this comparison: most of its magnets, ordered alloys and semimetals, every crystal of over 24 atoms, and those with Pr, Nd or a noble gas. Eleven electron barriers with those metals, seven of them Cr's, were then 0.77 eV off, or 0.43 without Cr on BN, which was 2.2 eV too low. Three more were stopped unfinished.", "properties": {"electron barrier": {"bar": "missed, with an error in a change of substrate of 0.63 eV, against a bar of 0.40 and 1.31 for predicting no change", "least_change_taken_as_resolved": "0.65 eV"}, "hole barrier": {"bar": "missed, with an error in a change of substrate of 0.80 eV, against a bar of 0.40 and 1.71 for predicting no change", "least_change_taken_as_resolved": "0.8 eV"}}, "failed": {"a barrier's change between two metals on one substrate": "an error of 0.44 eV, against a bar of 0.40 and 0.38 for predicting no change", "work of separation": "an error in a change of 1.04 J/m², against a bar of 0.45 and 0.54 for predicting no change"}}, "warnings": ["Nothing tests how far the two crystals would react in time, or whether this interface could be grown. Other faces, endings or oxygen contents can give very different values."], "caution": "Some of these results are doubtful; see the notes after them.", "substrate": {"formula": "GeTe", "space_group": "R3m", "lattice_lengths_A": [4.177, 4.177, 10.751], "face": "(11-20)", "cells_in_the_ending": 1, "outer_planes_before_relaxing": "GeTe, GeTe at 2.1 Å", "on_the_relaxed_bare_face": "each element's outermost atom lies at a depth of 0.0 Å for Ge and 0.4 Å for Te", "hse06_gap_eV": 0.6, "r2scan_rvv10_gap_without_spin_orbit_coupling_eV": 0.55, "spin_orbit_coupling_included": true, "bare_ionisation_energy_eV": null, "bare_electron_affinity_eV": null}, "film": {"formula": "Ta2N", "space_group": "P-31m", "lattice_lengths_A": [5.279, 5.279, 4.923], "face": "(11-2-1)", "cells_in_the_ending": 1, "outer_planes_before_relaxing": "Ta₃N₂, Ta₃ at 0.4 Å, N at 1.3 Å, Ta₃N₂ at 2.4 Å", "on_the_relaxed_bare_face": "each element's outermost atom lies at a depth of 0.0 Å for N and 0.1 Å for Ta", "note": "The lattice lengths are the unstrained crystal's, and the bare levels the strained film's.", "bare_work_function_eV": 4.37}, "fit": "2 cells of Ta₂N(11-2-1) on 4 of GeTe(11-20), with [2-1-13] along [1-100], in 103.7 Å² and 178 atoms; the film is strained by +2.4% and −0.9% in the plane and −0.4% along its normal", "values": {"electron_barrier_eV": 0.55, "hole_barrier_eV": 0.05, "work_of_separation_J_per_m2": 2.34, "shortest_distance_across_A": 2.52, "interface_dipole_eV": -0.13}, "standard_errors": {}, "definitions": {"electron_barrier_eV": "The substrate's conduction edge less the Fermi level.", "hole_barrier_eV": "The Fermi level less the substrate's valence edge.", "work_of_separation_J_per_m2": "The energy to part the interface into two relaxed slabs, with the film still strained.", "shortest_distance_across_A": "The shortest distance between an atom of the substrate and one of the film.", "interface_dipole_eV": "How far joining raises the film's levels against the substrate's, from where a common vacuum level puts them."}, "search": ["the learned potential PET-MAD, with D3's dispersion, relaxed 32 placings of 2 pairs of endings, and has a work of separation of 2.55 J/m² for this one", "GeTe ends, before relaxing and in one cell of its face, in GeTe, GeTe at 2.1 Å", "Ta₂N ends, before relaxing and in one cell of its face, in Ta₃N₂, Ta₃ at 0.4 Å, N at 1.3 Å, Ta₃N₂ at 2.4 Å"], "other_endings": ["in the same DFT with Ta₂N ending in N, Ta₃N₂ at 1.1 Å, Ta₃ at 1.3 Å, N at 2.3 Å, which ranks 0.62 J/m² behind: electron barrier 0.58 eV, hole barrier 0.02 eV, dipole −0.31 eV and work of separation 1.73 J/m², with a bare work function of 4.22 eV for Ta₂N and N–Ge nearest across (its joined cell's furthest atom, of Ge, moved 1.69 Å; less sure, for states deep in a bare slab's gap, a rearranged joined cell, a rearranged bare slab and the start of a reaction or of mixing)"], "bonding": "shortest distance across 2.52 Å (Ta–Ge, the film's atom first); contacts within 1.17 times their covalent radii and 0.7 Å of both atoms' shortest: Ta–Ge 12.5 per nm² at 2.52–2.94 Å, Ta–Te 11.6 per nm² at 2.78–3.21 Å", "structure": {"cell_A": [[-4.039, 6.002, 0.0], [-13.239, -6.002, 0.0], [0.0, 0.0, 48.0]], "symbols": "Ge Te Ge Te Ge Te Ge Te Ge Te Ge Te Ge Te Ge Te Ge Te Ge Te Ge Te Ge Te Ge Te Ge Te Ge Te Ge Te Ge Te Ge Te Ge Te Ge Te Ge Te Ge Te Ge Te Ge Te Ge Te Ge Te Ge Te Ge Te Ge Te Ge Te Ge Te Ge Te Ge Te Ge Te Ge Te Ge Te Ge Te Ge Te Ge Te Ge Te Ge Te Ge Te Ge Te Ge Te N Ta Ta Ta N N Ta Ta Ta N Ta Ta Ta N N Ta Ta Ta N Ta Ta Ta N N Ta Ta Ta N Ta Ta Ta N N Ta Ta Ta N Ta Ta Ta N N Ta Ta Ta N Ta Ta Ta N N Ta Ta Ta N Ta Ta Ta N N Ta Ta Ta N Ta Ta Ta N N Ta Ta Ta N Ta Ta Ta N N Ta Ta Ta N Ta Ta Ta N N Ta Ta Ta", "substrate_atoms": 88, "positions_from_the_learned_potential_A": [[-4.62, 0.07, 7.42], [-8.85, 2.76, 7.15], [-6.84, -3.07, 9.03], [-6.84, -0.22, 9.23], [-4.41, 0.08, 11.5], [-8.82, 2.79, 11.42], [-10.68, 2.99, 13.48], [-6.79, -0.21, 13.48], [-4.34, -0.01, 15.57], [-8.81, 2.79, 15.57], [-10.68, 2.99, 17.66], [-6.79, -0.21, 17.66], [-4.34, -0.01, 19.75], [-8.81, 2.79, 19.75], [-10.68, 2.99, 21.84], [-6.79, -0.21, 21.84], [-4.45, -0.02, 23.92], [-8.78, 2.78, 24.08], [-6.79, -2.99, 26.02], [-6.78, -0.22, 26.14], [-2.22, -0.17, 28.6], [-7.68, 3.02, 28.51], [-0.3, 0.07, 7.42], [-4.53, 2.76, 7.15], [-6.56, 2.94, 9.03], [-2.52, -0.22, 9.23], [-0.09, 0.08, 11.5], [-4.5, 2.79, 11.42], [-6.36, 2.99, 13.48], [-2.47, -0.21, 13.48], [-4.06, 5.99, 15.57], [-4.49, 2.79, 15.57], [-6.36, 2.99, 17.66], [-2.47, -0.21, 17.66], [-4.06, 5.99, 19.75], [-4.49, 2.79, 19.75], [-6.36, 2.99, 21.84], [-2.47, -0.21, 21.84], [-4.1, 5.9, 23.97], [-4.45, 2.79, 23.84], [-6.46, 3.04, 25.77], [-2.39, -0.22, 25.91], [-13.65, -0.02, 28.58], [-4.39, 2.16, 28.76], [-13.26, 0.07, 7.42], [-13.45, -3.24, 7.15], [-2.24, 2.94, 9.03], [-15.48, -0.22, 9.23], [-13.05, 0.08, 11.5], [-13.42, -3.21, 11.42], [-2.04, 2.99, 13.48], [-15.43, -0.21, 13.48], [-12.98, -0.01, 15.57], [-13.41, -3.21, 15.57], [-2.04, 2.99, 17.66], [-15.43, -0.21, 17.66], [-12.98, -0.01, 19.75], [-13.41, -3.21, 19.75], [-2.04, 2.99, 21.84], [-15.43, -0.21, 21.84], [-13.08, -0.12, 24.24], [-13.36, -3.26, 24.08], [-2.31, 3.02, 25.82], [-15.56, -0.27, 26.01], [-11.13, -0.69, 29.22], [-14.24, -3.11, 28.37], [-8.94, 0.07, 7.42], [-9.13, -3.24, 7.15], [-11.16, -3.07, 9.03], [-11.16, -0.22, 9.23], [-8.73, 0.08, 11.5], [-9.1, -3.21, 11.42], [-10.96, -3.01, 13.48], [-11.11, -0.21, 13.48], [-8.66, -0.01, 15.57], [-9.09, -3.21, 15.57], [-10.96, -3.01, 17.66], [-11.11, -0.21, 17.66], [-8.66, -0.01, 19.75], [-9.09, -3.21, 19.75], [-10.96, -3.01, 21.84], [-11.11, -0.21, 21.84], [-8.82, -0.07, 24.18], [-9.06, -3.25, 24.2], [-11.15, -3.06, 26.05], [-11.07, -0.3, 26.26], [-8.09, 0.01, 28.54], [-8.81, -3.01, 28.4], [-1.76, 1.48, 40.85], [-10.14, -1.03, 40.05], [-15.98, -1.1, 39.91], [-11.03, -3.92, 39.92], [-11.19, 0.86, 40.07], [-12.04, -2.09, 40.08], [-13.02, -0.22, 39.63], [-13.93, -3.19, 39.78], [-8.18, -3.22, 39.78], [-14.91, 0.32, 38.76], [-12.76, -5.16, 37.85], [-11.92, -2.13, 37.78], [-11.07, 0.83, 37.77], [-13.77, -3.25, 37.63], [-8.01, -3.25, 37.63], [-2.41, 1.66, 37.43], [-9.86, -4.35, 37.44], [-14.76, -1.35, 37.43], [-10.84, -0.83, 36.44], [-12.68, -0.31, 35.48], [-7.76, -3.32, 35.47], [-13.52, -3.32, 35.47], [-13.68, 1.61, 35.29], [-14.54, -1.43, 35.29], [-15.54, 0.48, 35.11], [-3.18, 3.5, 35.09], [-10.67, -2.51, 35.1], [-13.33, -5.01, 34.15], [-1.91, 1.51, 33.12], [-14.3, -1.49, 33.16], [-13.45, 1.52, 33.17], [-2.92, 3.4, 32.92], [-10.41, -2.57, 32.94], [-11.41, -0.67, 32.73], [-12.28, -3.7, 32.82], [-3.93, 5.3, 32.81], [-13.28, -0.14, 31.83], [-15.12, 0.35, 30.9], [-10.3, -2.66, 30.82], [-2.73, 3.39, 30.79], [-12.08, -3.79, 30.62], [-3.71, 5.25, 30.59], [-13.89, -4.92, 30.5], [-12.22, 1.27, 30.57], [-13.08, -1.88, 30.57], [-8.38, -1.52, 40.85], [-3.52, 1.97, 40.05], [-9.36, 1.9, 39.91], [-4.41, -0.92, 39.92], [-4.57, 3.86, 40.07], [-5.42, 0.92, 40.08], [-6.4, 2.78, 39.63], [-7.31, -0.18, 39.78], [-1.56, -0.22, 39.78], [-8.29, 3.32, 38.76], [-6.14, -2.16, 37.85], [-5.3, 0.87, 37.78], [-4.45, 3.83, 37.77], [-7.15, -0.25, 37.63], [-1.39, -0.25, 37.63], [-9.03, -1.34, 37.43], [-3.24, -1.35, 37.44], [-8.14, 1.65, 37.43], [-4.22, 2.17, 36.44], [-6.06, 2.69, 35.48], [-1.14, -0.32, 35.47], [-6.9, -0.32, 35.47], [-7.05, 4.6, 35.28], [-7.92, 1.58, 35.28], [-8.91, 3.49, 35.1], [-9.8, 0.5, 35.1], [-4.04, 0.49, 35.1], [-6.72, -1.98, 34.16], [-8.54, -1.47, 33.11], [-7.66, 1.51, 33.14], [-6.79, 4.53, 33.15], [-9.55, 0.44, 32.95], [-3.78, 0.43, 32.96], [-4.81, 2.34, 32.73], [-5.68, -0.63, 32.84], [-10.57, 2.35, 32.84], [-6.66, 2.85, 31.78], [-8.57, 3.41, 31.05], [-3.64, 0.34, 30.84], [-9.42, 0.47, 30.82], [-5.48, -0.72, 30.64], [-10.39, 2.36, 30.65], [-7.3, -1.75, 30.51], [-5.57, 4.15, 30.42], [-6.46, 1.15, 30.45]], "relaxed_positions_A": [[-4.62, 0.07, 7.42], [-8.85, 2.76, 7.15], [-6.84, -3.07, 9.03], [-6.84, -0.22, 9.23], [-4.41, 0.08, 11.5], [-8.82, 2.79, 11.42], [-10.68, 2.99, 13.48], [-6.79, -0.21, 13.48], [-4.34, -0.01, 15.57], [-8.81, 2.79, 15.57], [-10.68, 2.99, 17.66], [-6.79, -0.21, 17.66], [-4.34, -0.01, 19.75], [-8.81, 2.79, 19.75], [-10.68, 2.99, 21.84], [-6.79, -0.21, 21.84], [-4.48, -0.02, 24.0], [-8.71, 2.76, 24.01], [-6.56, -3.02, 26.1], [-6.63, -0.24, 25.99], [-2.58, -0.13, 28.66], [-8.48, 2.82, 28.18], [-0.3, 0.07, 7.42], [-4.53, 2.76, 7.15], [-6.56, 2.94, 9.03], [-2.52, -0.22, 9.23], [-0.09, 0.08, 11.5], [-4.5, 2.79, 11.42], [-6.36, 2.99, 13.48], [-2.47, -0.21, 13.48], [-4.06, 5.99, 15.57], [-4.49, 2.79, 15.57], [-6.36, 2.99, 17.66], [-2.47, -0.21, 17.66], [-4.06, 5.99, 19.75], [-4.49, 2.79, 19.75], [-6.36, 2.99, 21.84], [-2.47, -0.21, 21.84], [-4.12, 5.93, 23.91], [-4.51, 2.8, 23.87], [-6.53, 3.05, 25.91], [-2.44, -0.19, 25.94], [-14.06, 0.22, 28.62], [-4.77, 2.44, 28.73], [-13.26, 0.07, 7.42], [-13.45, -3.24, 7.15], [-2.24, 2.94, 9.03], [-15.48, -0.22, 9.23], [-13.05, 0.08, 11.5], [-13.42, -3.21, 11.42], [-2.04, 2.99, 13.48], [-15.43, -0.21, 13.48], [-12.98, -0.01, 15.57], [-13.41, -3.21, 15.57], [-2.04, 2.99, 17.66], [-15.43, -0.21, 17.66], [-12.98, -0.01, 19.75], [-13.41, -3.21, 19.75], [-2.04, 2.99, 21.84], [-15.43, -0.21, 21.84], [-13.17, -0.07, 24.15], [-13.34, -3.21, 23.98], [-2.27, 3.08, 25.69], [-15.54, -0.22, 25.92], [-11.26, -0.48, 29.07], [-14.44, -3.0, 28.35], [-8.94, 0.07, 7.42], [-9.13, -3.24, 7.15], [-11.16, -3.07, 9.03], [-11.16, -0.22, 9.23], [-8.73, 0.08, 11.5], [-9.1, -3.21, 11.42], [-10.96, -3.01, 13.48], [-11.11, -0.21, 13.48], [-8.66, -0.01, 15.57], [-9.09, -3.21, 15.57], [-10.96, -3.01, 17.66], [-11.11, -0.21, 17.66], [-8.66, -0.01, 19.75], [-9.09, -3.21, 19.75], [-10.96, -3.01, 21.84], [-11.11, -0.21, 21.84], [-8.62, -0.1, 24.05], [-9.12, -3.23, 24.05], [-11.11, -2.99, 25.94], [-11.17, -0.27, 26.18], [-8.36, 0.05, 28.37], [-8.96, -2.98, 28.3], [-1.97, 1.7, 40.82], [-10.36, -0.81, 40.03], [-16.19, -0.88, 39.89], [-11.24, -3.7, 39.89], [-11.41, 1.08, 40.05], [-12.26, -1.86, 40.06], [-13.23, 0.01, 39.61], [-14.14, -2.96, 39.76], [-8.39, -3.0, 39.76], [-15.12, 0.54, 38.74], [-12.97, -4.93, 37.83], [-12.13, -1.9, 37.75], [-11.28, 1.06, 37.75], [-13.99, -3.03, 37.61], [-8.23, -3.03, 37.61], [-2.62, 1.88, 37.41], [-10.07, -4.13, 37.41], [-14.97, -1.13, 37.41], [-11.05, -0.61, 36.42], [-12.89, -0.09, 35.45], [-7.98, -3.09, 35.45], [-13.74, -3.1, 35.45], [-13.9, 1.83, 35.26], [-14.76, -1.21, 35.25], [-15.76, 0.71, 35.09], [-3.39, 3.7, 35.08], [-10.88, -2.29, 35.08], [-13.55, -4.79, 34.13], [-2.13, 1.73, 33.14], [-14.48, -1.29, 33.13], [-13.63, 1.75, 33.14], [-3.12, 3.62, 32.9], [-10.6, -2.35, 32.91], [-11.62, -0.46, 32.75], [-12.5, -3.47, 32.78], [-4.14, 5.53, 32.81], [-13.47, 0.05, 31.81], [-15.35, 0.58, 30.97], [-10.44, -2.45, 30.77], [-2.9, 3.58, 30.77], [-12.26, -3.56, 30.63], [-3.89, 5.48, 30.61], [-14.12, -4.69, 30.53], [-12.41, 1.44, 30.56], [-13.25, -1.66, 30.5], [-8.59, -1.3, 40.82], [-3.74, 2.2, 40.03], [-9.57, 2.12, 39.89], [-4.62, -0.7, 39.89], [-4.79, 4.09, 40.05], [-5.64, 1.14, 40.06], [-6.61, 3.01, 39.61], [-7.52, 0.04, 39.76], [-1.77, 0.0, 39.76], [-8.5, 3.54, 38.74], [-6.35, -1.93, 37.83], [-5.51, 1.1, 37.75], [-4.66, 4.06, 37.75], [-7.37, -0.03, 37.61], [-1.61, -0.03, 37.61], [-9.24, -1.12, 37.41], [-3.45, -1.12, 37.41], [-8.35, 1.87, 37.41], [-4.44, 2.39, 36.42], [-6.27, 2.91, 35.45], [-1.36, -0.09, 35.45], [-7.12, -0.1, 35.45], [-7.27, 4.83, 35.24], [-8.14, 1.81, 35.25], [-9.13, 3.72, 35.1], [-10.01, 0.72, 35.08], [-4.26, 0.71, 35.08], [-6.93, -1.76, 34.13], [-8.75, -1.25, 33.13], [-7.87, 1.75, 33.12], [-7.01, 4.76, 33.11], [-9.76, 0.65, 32.94], [-3.99, 0.65, 32.92], [-5.03, 2.55, 32.73], [-5.89, -0.43, 32.78], [-10.76, 2.6, 32.8], [-6.87, 3.09, 31.72], [-8.78, 3.6, 30.93], [-3.87, 0.61, 30.78], [-9.58, 0.67, 30.86], [-5.73, -0.51, 30.6], [-10.62, 2.56, 30.67], [-7.56, -1.54, 30.47], [-5.71, 4.41, 30.5], [-6.73, 1.35, 30.44]], "largest_force_eV_per_A": 0.046}, "notes_on_the_results": {"known_limit": "No atom of GeTe moved so far in the joined cell, so that slab may have rearranged differently there, or not at all. Against measurements of liquid metals on crystals with a gap, this method's works of separation did worse than predicting no change. They are those of ideal, clean faces, and can be many times the measured ones, above all on diamond, SiC and nitrides. Our DFT code often warns that a k-mesh, which is shifted off Γ, lacks the crystal's symmetry. For 107 bulk crystals with that warning, the HSE06 gaps were within 0.1 eV of VASP's. Its effect on the slabs is untested.", "warnings": ["Alone, the slab of GeTe has states deep in its gap, as a face that isn't fully reconstructed does. Its bare levels, the dipole and the work may therefore be far from a real surface's, and so may the line-up where the crystals hardly bond.", "The joined cell has rearranged, moving an atom of Ge in GeTe by 3.3 Å, and another search could end elsewhere.", "The crystals have begun to react or mix, and the values include that. These atoms have lost at least half of their shortest bonds to their own crystal, and are bonded to the other: 1 Te of GeTe (from Ge to Ta).", "Alone, the slab of GeTe has rearranged, moving an atom of Ge by 4.1 Å, much as in the joined cell. Its bare levels are that slab's, and the work is measured against it.", "The comparison with measurements had no search of the whole zone, and took every spin–orbit shift from r²SCAN, so it doesn't test how the edges of GeTe are found here."], "why_null": "Values of bare_ionisation_energy_eV and bare_electron_affinity_eV that aren't known to be sound are left out."}, "run_times": ["structure search with the learned potential PET-MAD and D3 (178 atoms): 353 s on 16 vCPUs (AMD EPYC).", "r²SCAN+rVV10 potentials and edges of a bulk crystal in our DFT code (2 atoms): 11 s on 16 vCPUs (AMD EPYC).", "HSE06 band edges of a bulk crystal in our DFT code (2 atoms): 11 s on 16 vCPUs (AMD EPYC).", "r²SCAN+rVV10 relaxation of a slab in our DFT code, 5 runs (88 to 178 atoms): 166 to 1,821 s each on 16 vCPUs (Intel Xeon).", "r²SCAN+rVV10 single point of a slab in our DFT code, 2 runs (178 atoms): 253 to 337 s each on 60 vCPUs (Intel Xeon).", "r²SCAN+rVV10 single point of a slab in our DFT code, 3 runs (88 to 90 atoms): 73 to 269 s each on 16 vCPUs (Intel Xeon).", "HSE06 band edges of GeTe, at listed points and over the zone, in our DFT code (2 atoms): 11 s on 16 vCPUs (AMD EPYC).", "HSE06 band edges of GeTe over the zone, without and with spin–orbit coupling, each started from r²SCAN, in our DFT code (2 atoms): 110 s on 16 vCPUs (Intel Xeon)."]}